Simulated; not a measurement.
{"formula": "SrGeOS2", "space_group": "P2_12_12_1", "property": "Bader charges", "method": {"name": "r²SCAN, with Bader's analysis of the density", "program": "our DFT code", "known_error": "In our tests on over 100 crystals, our DFT code's and VASP's mean charges of an element differed by 0.01 e in the median, and by about 0.3 e at most, in perchlorates, where our DFT code's match a calculation with all the electrons."}, "notes": ["A Bader charge is not an oxidation state: in a salt it's usually smaller, and in an alloy it also counts how the atoms share the space.", "Our own script averages the atoms' charges, and gives any maximum of the density on a bond between two like atoms of a non-metal or metalloid to those atoms.", "The remaining notes are on the crystal's structure and ground state.", "The gap in r²SCAN is typically 20 to 30% too narrow, by our tests."], "values": {"mean_charges_e": {"Sr": 1.62, "Ge": 1.91, "O": -1.33, "S": -1.1}, "mean_basin_volumes_Å3": {"Sr": 19.9, "Ge": 11.0, "O": 14.8, "S": 35.2}}, "structure": {"cell": {"a": 4.69, "b": 8.106, "c": 12.205}, "sites": [["Sr", "4a", 0.1114, 0.0799, 0.1434], ["Ge", "4a", 0.2392, 0.3436, 0.5687], ["O", "4a", 0.022, 0.823, 0.0372], ["S", "4a", 0.0909, 0.4158, 0.0312], ["S", "4a", 0.1086, 0.2622, 0.7299]], "relaxed_in": "r²SCAN", "starting_structure": "a guess, made by putting other elements into another crystal's structure, and relaxing or resizing it with learned potentials"}, "ground_state": {"method": "r²SCAN", "program": "our DFT code", "energy_above_hull_meV_per_atom": 0, "magnetic_order": "none"}, "run_times": {"this_property": ["Our DFT code, r²SCAN single point with Bader charges (20 atoms, 96 k-points): 48 s on 4 vCPUs (AMD EPYC)."]}}